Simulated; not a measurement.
{"step": "cyclo[CH(SiH3)CHCHCHCH]* → (Cp)* + SiH3*", "abbreviations": {"Cp": "cyclopentadienyl, C5H5"}, "face": "CsCl-type RuSi(110)", "method": "r²SCAN+rVV10 single points in two plane-wave PAW programs, our DFT code and VASP 6.6.1 (at 600 eV, mostly on its GW or hard potentials, with real-space projectors and from a rough start in RPBE), on a saddle and the minima on its two sides, as rev-vdW-DF2 made them from a learned potential's path. They share the slab of 64 atoms, the k-mesh and the smearing. Both values are without spin, so that they can be compared. rev-vdW-DF2 found no moment at the saddle, though r²SCAN may have a lower, magnetic state. The minima needn't be the lowest states of the reactants and products, and a star marks what is adsorbed. This tests the programs, and says nothing of the functional's own error.", "bonded": {"before": "Si to 2 Ru and 1 Si; H to 1 Ru (×2); C to 1 Ru (×4)", "top": "Si to 2 Ru and 1 Si; H to 1 Ru (×2); C to 1 Ru (×2)", "after": "Si to 2 Ru and 1 Si; H to 1 Ru (×2); C to 1 Ru (×2)"}, "top_above_the_minimum_before_it_eV": {"our DFT code": 1.04, "VASP": 1.05, "difference": "0.010 eV, 1.0% of their mean size"}, "top_above_the_minimum_after_it_eV": {"our DFT code": 0.254, "VASP": 0.264, "difference": "0.010 eV, 3.9% of their mean size"}, "run_times": ["r²SCAN+rVV10 single point on a slab in our DFT code, with a search for lower electronic states, 3 runs (78 atoms): 66 to 89 s each on 16 vCPUs (AMD EPYC)."]}